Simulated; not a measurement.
{"material": "Pnma Sb₂S₃(100) on Pnma YF₃(010)", "family": "junctions of semiconductors and insulators", "design": {"substrate": "YF3", "film": "Sb2S3", "fit": 1}, "method": "One abrupt interface between two stoichiometric slabs in vacuum, at 0 K, with the film strained to the substrate. Indices are on the axes of each space group's standard setting. Each crystal was relaxed beforehand in r²SCAN+rVV10 in VASP. The learned potential PET-MAD ranked its faces and endings, and with D3 chose the arrangement, and but for magnetic metals and some other magnets set the film's thinning and inner displacements and each slab's far face, which DFT holds as they are. r²SCAN+rVV10 in our DFT code (PAW, 480 eV, dipole correction) relaxed up to 6 Å on each side of the interface, and the same atoms of each slab alone, for up to three pairs of endings. The values are those of the pair with the highest work of separation less the cost of its two cuts, which is the potential's less what the bare slabs gain in DFT. Band edges are those of the unstrained bulk crystals in HSE06, plus any spin–orbit shift from r²SCAN in VASP, lined up by the atoms' potentials in each slab's middle, and followed to the interface along any field there.", "check_against_measurements": {"summary": "The valence offsets were compared with published measurements on 103 pairs, whatever face was measured, and the conduction offsets on 40, many of them derived from measured gaps. They were 0.91 and 0.93 eV off (root mean square). Half of the valence offsets were within 0.38 eV, but 19 missed by over 1 eV, and the worst by 3.9 eV. Sorted afterwards, those with a face that is said to be made neutral by a partly filled plane, or with a warning of a field, did no better than predicting no change, and those with a gap of over 6 eV were about 1.2 eV off. The work and the dipole are unchecked. About a fifth of the library was added after this comparison: most of its magnets, ordered alloys and semimetals, every crystal of over 24 atoms, and those with Pr, Nd or a noble gas.", "properties": {"valence offset": {"bar": "missed, with a mean error in a change of 0.92 eV, against a bar of 0.35 and 1.76 for predicting no change", "least_change_taken_as_resolved": "0.95 eV"}, "conduction offset": {"bar": "missed, with a mean error in a change of 0.70 eV, against a bar of 0.35 and 1.42 for predicting no change", "least_change_taken_as_resolved": "0.95 eV"}}}, "warnings": ["Nothing tests how far the two crystals would react in time, or whether this interface could be grown. Other faces, endings or oxygen contents can give very different values."], "substrate": {"formula": "YF3", "space_group": "Pnma", "lattice_lengths_A": [6.37, 6.835, 4.34], "face": "(010)", "cells_in_the_ending": 1, "outer_planes_before_relaxing": "F₂, Y₂F₂ at 1.3 Å, F₂ at 2.6 Å", "on_the_relaxed_bare_face": "each element's outermost atom lies at a depth of 0.0 Å for F and 1.3 Å for Y", "hse06_gap_eV": 10.31, "r2scan_rvv10_gap_without_spin_orbit_coupling_eV": 8.72, "spin_orbit_coupling_included": true, "bare_ionisation_energy_eV": 10.79, "bare_electron_affinity_eV": 0.48}, "film": {"formula": "Sb2S3", "space_group": "Pnma", "lattice_lengths_A": [11.443, 3.839, 11.22], "face": "(100)", "cells_in_the_ending": 1, "outer_planes_before_relaxing": "S, SbS at 0.8 Å, SbS at 1.9 Å, SbS at 2.8 Å", "on_the_relaxed_bare_face": "each element's outermost atom lies at a depth of 0.0 Å for S and 0.8 Å for Sb", "note": "The lattice lengths are the unstrained crystal's, and the bare levels the strained film's.", "hse06_gap_eV": 1.78, "r2scan_rvv10_gap_without_spin_orbit_coupling_eV": 1.47, "spin_orbit_coupling_included": true, "bare_ionisation_energy_eV": 5.79, "bare_electron_affinity_eV": 4.01}, "fit": "2 cells of Sb₂S₃(100) on 3 of YF₃(010), with [010] along [101], in 82.9 Å² and 224 atoms; the film is strained by +1.0% and −4.7% in the plane and +1.8% along its normal", "values": {"valence_offset_eV": 4.43, "conduction_offset_eV": -4.1, "work_of_separation_J_per_m2": 0.29, "shortest_distance_across_A": 2.84, "interface_dipole_eV": -0.57, "alignment": "straddling (type I), with the lower conduction edge in Sb₂S₃ and the higher valence edge in Sb₂S₃"}, "standard_errors": {}, "definitions": {"valence_offset_eV": "The film's valence edge less the substrate's.", "conduction_offset_eV": "The film's conduction edge less the substrate's.", "work_of_separation_J_per_m2": "The energy to part the interface into two relaxed slabs, with the film still strained.", "shortest_distance_across_A": "The shortest distance between an atom of the substrate and one of the film.", "interface_dipole_eV": "How far joining raises the film's levels against the substrate's, from where a common vacuum level puts them."}, "search": ["the learned potential PET-MAD, with D3's dispersion, relaxed 32 placings, and has a work of separation of 0.31 J/m² for this one", "YF₃ ends, before relaxing and in one cell of its face, in F₂, Y₂F₂ at 1.3 Å, F₂ at 2.6 Å", "Sb₂S₃ ends, before relaxing and in one cell of its face, in S, SbS at 0.8 Å, SbS at 1.9 Å, SbS at 2.8 Å"], "other_endings": [], "bonding": "shortest distance across 2.84 Å (S–F, the film's atom first); contacts within 1.17 times their covalent radii and 0.7 Å of both atoms' shortest: S–Y 2.4 per nm² at 3.07 Å", "structure": {"cell_A": [[4.34, 6.37, 0.0], [-8.679, 6.37, 0.0], [0.0, 0.0, 57.6]], "symbols": "F F Y Y F F F F F F Y Y F F F F F F Y Y F F F F F F Y Y F F F F F F Y Y F F F F F F Y Y F F F F F F Y Y F F F F F F Y Y F F F F F F Y Y F F F F F F Y Y F F F F F F Y Y F F F F F F Y Y F F F F F F Y Y F F F F F F Y Y F F F F F F Y Y F F F F F F Y Y F F F F F F Y Y F F F F F F Y Y F F F F S Sb S S Sb Sb S S Sb S S Sb S S Sb Sb S S Sb S S Sb S S Sb Sb S S Sb S S Sb S S Sb Sb S S Sb S S Sb S S Sb Sb S S Sb S S Sb S S Sb Sb S S Sb S S Sb S S Sb Sb S S Sb S S Sb S S Sb Sb S S Sb S", "substrate_atoms": 144, "positions_from_the_learned_potential_A": [[-1.57, 10.56, 6.89], [-0.6, 7.38, 6.89], [-4.68, 5.56, 8.16], [-1.83, 8.74, 8.16], [-3.89, 9.69, 8.12], [-2.61, 6.5, 8.12], [-0.55, 7.42, 9.48], [-1.62, 10.61, 9.48], [-3.82, 11.7, 10.31], [-2.69, 8.51, 10.31], [-4.07, 7.21, 11.6], [-2.45, 10.39, 11.6], [-0.37, 9.42, 11.61], [-6.14, 6.23, 11.61], [-2.68, 8.5, 12.89], [-3.83, 11.68, 12.89], [-1.66, 10.61, 13.75], [-0.51, 7.43, 13.75], [-4.61, 5.54, 15.03], [-1.9, 8.72, 15.03], [-3.97, 9.69, 15.03], [-2.54, 6.5, 15.03], [-0.51, 7.43, 16.31], [-1.66, 10.61, 16.31], [-3.83, 11.68, 17.17], [-2.68, 8.5, 17.17], [-4.07, 7.2, 18.45], [-2.44, 10.39, 18.45], [-0.37, 9.42, 18.45], [-6.14, 6.24, 18.45], [-2.68, 8.5, 19.73], [-3.83, 11.68, 19.73], [-1.66, 10.61, 20.59], [-0.51, 7.43, 20.59], [-4.6, 5.52, 21.86], [-1.89, 8.72, 21.86], [-3.96, 9.69, 21.88], [-2.54, 6.51, 21.87], [-0.54, 7.42, 23.18], [-1.63, 10.59, 23.19], [-3.8, 11.67, 24.02], [-2.7, 8.52, 24.03], [-4.04, 7.21, 25.27], [-2.5, 10.38, 25.32], [-0.42, 9.45, 25.51], [-6.08, 6.24, 25.34], [-2.81, 8.57, 26.64], [-3.69, 11.71, 26.63], [2.77, 4.19, 6.89], [-4.94, 7.38, 6.89], [-4.68, 11.93, 8.16], [-6.17, 8.74, 8.16], [0.45, 3.32, 8.12], [-6.95, 6.5, 8.12], [-4.89, 7.42, 9.48], [2.72, 4.24, 9.48], [0.52, 5.33, 10.31], [-7.03, 8.51, 10.31], [0.27, 0.84, 11.6], [1.89, 4.02, 11.6], [-4.71, 9.42, 11.61], [2.54, 6.23, 11.61], [-7.02, 8.5, 12.89], [0.51, 5.31, 12.89], [2.68, 4.24, 13.75], [-4.85, 7.43, 13.75], [-4.61, 11.91, 15.03], [-6.24, 8.72, 15.03], [0.37, 3.32, 15.03], [-6.88, 6.5, 15.03], [-4.85, 7.43, 16.31], [2.68, 4.24, 16.31], [0.51, 5.31, 17.17], [-7.02, 8.5, 17.17], [0.27, 0.83, 18.45], [1.9, 4.02, 18.45], [-4.71, 9.42, 18.45], [2.54, 6.24, 18.45], [-7.02, 8.5, 19.73], [0.51, 5.31, 19.73], [2.68, 4.24, 20.59], [-4.85, 7.43, 20.59], [-4.62, 11.9, 21.87], [-6.25, 8.71, 21.86], [0.36, 3.31, 21.89], [-6.88, 6.49, 21.88], [-4.84, 7.42, 23.15], [2.68, 4.2, 23.16], [0.56, 5.34, 23.97], [-7.04, 8.44, 24.0], [0.3, 0.79, 25.34], [1.8, 3.95, 25.28], [-4.79, 9.42, 25.37], [2.61, 6.16, 25.38], [-7.13, 8.51, 26.6], [0.52, 5.27, 26.48], [-1.57, 4.19, 6.89], [-0.6, 1.01, 6.89], [-0.34, 5.56, 8.16], [-1.83, 2.38, 8.16], [-3.89, 3.32, 8.12], [1.73, 6.5, 8.12], [-0.55, 1.05, 9.48], [-1.62, 4.24, 9.48], [-3.82, 5.33, 10.31], [-2.69, 2.14, 10.31], [0.27, 7.21, 11.6], [-2.45, 4.02, 11.6], [-0.37, 3.05, 11.61], [-1.8, 6.23, 11.61], [-2.68, 2.13, 12.89], [-3.83, 5.31, 12.89], [-1.66, 4.24, 13.75], [-0.51, 1.06, 13.75], [-0.27, 5.54, 15.03], [-1.9, 2.35, 15.03], [-3.97, 3.32, 15.03], [1.8, 6.5, 15.03], [-0.51, 1.06, 16.31], [-1.66, 4.24, 16.31], [-3.83, 5.31, 17.17], [-2.68, 2.13, 17.17], [0.27, 7.2, 18.45], [-2.44, 4.02, 18.45], [-0.37, 3.05, 18.45], [-1.8, 6.24, 18.45], [-2.68, 2.13, 19.73], [-3.83, 5.31, 19.73], [-1.66, 4.24, 20.59], [-0.51, 1.06, 20.59], [-0.27, 5.54, 21.86], [-1.9, 2.35, 21.87], [-3.97, 3.32, 21.85], [1.8, 6.51, 21.86], [-0.54, 1.03, 23.19], [-1.65, 4.26, 23.17], [-3.79, 5.32, 24.03], [-2.76, 2.18, 23.98], [0.35, 7.18, 25.33], [-2.45, 4.03, 25.33], [-0.4, 3.05, 25.25], [-1.76, 6.29, 25.41], [-2.56, 2.12, 26.44], [-3.85, 5.45, 26.6], [-7.44, 5.78, 50.71], [1.01, 1.92, 49.97], [-4.04, 5.72, 49.91], [-1.55, 1.36, 48.74], [-6.06, 4.76, 48.72], [-2.13, 4.18, 47.91], [-6.88, 7.75, 47.71], [-4.32, 3.33, 46.84], [-0.66, 0.73, 46.52], [-1.01, 3.33, 45.82], [-6.41, 4.93, 44.81], [-3.93, 5.56, 44.15], [1.16, 1.72, 43.87], [-3.6, 2.96, 42.96], [-7.59, 5.82, 42.72], [-0.79, 3.26, 42.12], [-4.77, 6.11, 41.89], [-0.86, 0.98, 40.97], [-4.45, 3.51, 40.7], [-1.96, 4.15, 40.03], [-7.39, 5.73, 38.98], [0.97, 1.92, 38.33], [-4.11, 5.77, 38.06], [-1.52, 1.34, 37.12], [-6.2, 4.86, 36.89], [-2.16, 4.23, 36.28], [-6.87, 7.75, 36.06], [-4.27, 3.32, 35.14], [-0.67, 0.79, 34.86], [-0.99, 3.35, 34.2], [-6.47, 4.92, 33.19], [-3.89, 5.51, 32.49], [1.12, 1.73, 32.16], [-3.63, 3.03, 31.27], [-7.51, 5.76, 31.08], [-0.64, 3.15, 30.32], [-4.87, 6.18, 30.31], [-0.81, 0.93, 29.12], [-4.45, 3.54, 29.02], [-1.97, 4.24, 28.38], [-5.27, 8.97, 50.71], [3.18, 5.1, 49.97], [-1.87, 8.91, 49.91], [0.62, 4.54, 48.74], [-3.89, 7.94, 48.72], [0.04, 7.36, 47.91], [-4.71, 10.94, 47.71], [-2.15, 6.52, 46.84], [1.51, 3.92, 46.52], [1.16, 6.51, 45.82], [-4.24, 8.12, 44.81], [-1.76, 8.74, 44.15], [3.33, 4.9, 43.87], [-1.43, 6.14, 42.96], [-5.42, 9.0, 42.72], [1.38, 6.45, 42.12], [-2.6, 9.3, 41.89], [1.31, 4.17, 40.97], [-2.28, 6.7, 40.7], [0.21, 7.33, 40.03], [-5.22, 8.92, 38.98], [3.14, 5.1, 38.33], [-1.94, 8.96, 38.06], [0.65, 4.53, 37.12], [-4.03, 8.04, 36.89], [0.01, 7.41, 36.28], [-4.7, 10.93, 36.06], [-2.1, 6.51, 35.14], [1.5, 3.97, 34.86], [1.18, 6.53, 34.2], [-4.26, 8.15, 33.2], [-1.77, 8.71, 32.5], [3.24, 4.96, 32.15], [-1.51, 6.17, 31.32], [-5.4, 8.94, 31.09], [1.62, 6.27, 30.41], [-2.62, 9.35, 30.26], [1.44, 4.11, 29.17], [-2.3, 6.76, 29.05], [0.04, 7.43, 28.39]], "relaxed_positions_A": [[-1.57, 10.56, 6.89], [-0.6, 7.38, 6.89], [-4.68, 5.56, 8.16], [-1.83, 8.74, 8.16], [-3.89, 9.69, 8.12], [-2.61, 6.5, 8.12], [-0.55, 7.42, 9.48], [-1.62, 10.61, 9.48], [-3.82, 11.7, 10.31], [-2.69, 8.51, 10.31], [-4.07, 7.21, 11.6], [-2.45, 10.39, 11.6], [-0.37, 9.42, 11.61], [-6.14, 6.23, 11.61], [-2.68, 8.5, 12.89], [-3.83, 11.68, 12.89], [-1.66, 10.61, 13.75], [-0.51, 7.43, 13.75], [-4.61, 5.54, 15.03], [-1.9, 8.72, 15.03], [-3.97, 9.69, 15.03], [-2.54, 6.5, 15.03], [-0.51, 7.43, 16.31], [-1.66, 10.61, 16.31], [-3.83, 11.68, 17.17], [-2.68, 8.5, 17.17], [-4.07, 7.2, 18.45], [-2.44, 10.39, 18.45], [-0.37, 9.42, 18.45], [-6.14, 6.24, 18.45], [-2.68, 8.5, 19.73], [-3.83, 11.68, 19.73], [-1.66, 10.61, 20.59], [-0.51, 7.43, 20.59], [-4.61, 5.53, 21.87], [-1.88, 8.72, 21.87], [-3.96, 9.7, 21.86], [-2.55, 6.52, 21.86], [-0.55, 7.42, 23.18], [-1.62, 10.59, 23.18], [-3.79, 11.67, 24.0], [-2.71, 8.52, 24.01], [-4.03, 7.21, 25.26], [-2.49, 10.37, 25.3], [-0.42, 9.43, 25.48], [-6.08, 6.24, 25.31], [-2.8, 8.57, 26.61], [-3.69, 11.7, 26.6], [2.77, 4.19, 6.89], [-4.94, 7.38, 6.89], [-4.68, 11.93, 8.16], [-6.17, 8.74, 8.16], [0.45, 3.32, 8.12], [-6.95, 6.5, 8.12], [-4.89, 7.42, 9.48], [2.72, 4.24, 9.48], [0.52, 5.33, 10.31], [-7.03, 8.51, 10.31], [0.27, 0.84, 11.6], [1.89, 4.02, 11.6], [-4.71, 9.42, 11.61], [2.54, 6.23, 11.61], [-7.02, 8.5, 12.89], [0.51, 5.31, 12.89], [2.68, 4.24, 13.75], [-4.85, 7.43, 13.75], [-4.61, 11.91, 15.03], [-6.24, 8.72, 15.03], [0.37, 3.32, 15.03], [-6.88, 6.5, 15.03], [-4.85, 7.43, 16.31], [2.68, 4.24, 16.31], [0.51, 5.31, 17.17], [-7.02, 8.5, 17.17], [0.27, 0.83, 18.45], [1.9, 4.02, 18.45], [-4.71, 9.42, 18.45], [2.54, 6.24, 18.45], [-7.02, 8.5, 19.73], [0.51, 5.31, 19.73], [2.68, 4.24, 20.59], [-4.85, 7.43, 20.59], [-4.63, 11.91, 21.87], [-6.24, 8.71, 21.86], [0.37, 3.32, 21.87], [-6.88, 6.5, 21.87], [-4.84, 7.42, 23.14], [2.69, 4.2, 23.16], [0.57, 5.33, 23.95], [-7.05, 8.44, 23.98], [0.31, 0.78, 25.33], [1.8, 3.94, 25.27], [-4.79, 9.41, 25.35], [2.62, 6.14, 25.37], [-7.12, 8.5, 26.57], [0.5, 5.25, 26.44], [-1.57, 4.19, 6.89], [-0.6, 1.01, 6.89], [-0.34, 5.56, 8.16], [-1.83, 2.38, 8.16], [-3.89, 3.32, 8.12], [1.73, 6.5, 8.12], [-0.55, 1.05, 9.48], [-1.62, 4.24, 9.48], [-3.82, 5.33, 10.31], [-2.69, 2.14, 10.31], [0.27, 7.21, 11.6], [-2.45, 4.02, 11.6], [-0.37, 3.05, 11.61], [-1.8, 6.23, 11.61], [-2.68, 2.13, 12.89], [-3.83, 5.31, 12.89], [-1.66, 4.24, 13.75], [-0.51, 1.06, 13.75], [-0.27, 5.54, 15.03], [-1.9, 2.35, 15.03], [-3.97, 3.32, 15.03], [1.8, 6.5, 15.03], [-0.51, 1.06, 16.31], [-1.66, 4.24, 16.31], [-3.83, 5.31, 17.17], [-2.68, 2.13, 17.17], [0.27, 7.2, 18.45], [-2.44, 4.02, 18.45], [-0.37, 3.05, 18.45], [-1.8, 6.24, 18.45], [-2.68, 2.13, 19.73], [-3.83, 5.31, 19.73], [-1.66, 4.24, 20.59], [-0.51, 1.06, 20.59], [-0.28, 5.55, 21.87], [-1.89, 2.36, 21.87], [-3.97, 3.33, 21.84], [1.8, 6.51, 21.85], [-0.55, 1.02, 23.18], [-1.64, 4.26, 23.16], [-3.78, 5.32, 24.0], [-2.77, 2.17, 23.95], [0.37, 7.16, 25.32], [-2.45, 4.02, 25.32], [-0.4, 3.04, 25.23], [-1.76, 6.28, 25.38], [-2.54, 2.1, 26.39], [-3.86, 5.43, 26.55], [-7.47, 5.81, 50.72], [0.97, 1.94, 49.98], [-4.08, 5.75, 49.92], [-1.58, 1.39, 48.75], [-6.1, 4.79, 48.73], [-2.17, 4.21, 47.91], [-6.92, 7.78, 47.72], [-4.36, 3.36, 46.85], [-0.7, 0.76, 46.53], [-1.04, 3.36, 45.83], [-6.44, 4.96, 44.81], [-3.96, 5.58, 44.16], [1.12, 1.75, 43.88], [-3.64, 2.98, 42.97], [-7.63, 5.84, 42.73], [-0.83, 3.29, 42.12], [-4.8, 6.14, 41.9], [-0.89, 1.01, 40.98], [-4.48, 3.54, 40.7], [-2.0, 4.18, 40.04], [-7.42, 5.76, 38.99], [0.94, 1.94, 38.34], [-4.15, 5.8, 38.07], [-1.55, 1.37, 37.13], [-6.24, 4.88, 36.9], [-2.2, 4.26, 36.29], [-6.91, 7.77, 36.07], [-4.3, 3.35, 35.14], [-0.71, 0.81, 34.87], [-1.02, 3.37, 34.21], [-6.48, 4.92, 33.2], [-3.89, 5.52, 32.5], [1.09, 1.73, 32.19], [-3.61, 3.01, 31.27], [-7.54, 5.78, 31.11], [-0.65, 3.17, 30.28], [-4.86, 6.14, 30.31], [-0.79, 0.94, 29.08], [-4.46, 3.57, 29.04], [-1.97, 4.23, 28.35], [-5.3, 8.99, 50.72], [3.14, 5.13, 49.98], [-1.91, 8.94, 49.92], [0.59, 4.57, 48.75], [-3.93, 7.97, 48.73], [0.0, 7.39, 47.91], [-4.75, 10.96, 47.72], [-2.19, 6.55, 46.85], [1.47, 3.94, 46.53], [1.13, 6.54, 45.83], [-4.27, 8.15, 44.81], [-1.79, 8.77, 44.16], [3.29, 4.93, 43.88], [-1.47, 6.17, 42.97], [-5.46, 9.03, 42.73], [1.34, 6.48, 42.12], [-2.63, 9.33, 41.9], [1.28, 4.19, 40.98], [-2.31, 6.72, 40.7], [0.17, 7.36, 40.04], [-5.25, 8.95, 38.99], [3.11, 5.13, 38.34], [-1.98, 8.99, 38.07], [0.62, 4.56, 37.13], [-4.07, 8.07, 36.9], [-0.03, 7.44, 36.29], [-4.74, 10.96, 36.07], [-2.14, 6.54, 35.14], [1.46, 4.0, 34.87], [1.15, 6.56, 34.21], [-4.26, 8.14, 33.19], [-1.77, 8.73, 32.52], [3.21, 4.94, 32.17], [-1.5, 6.16, 31.31], [-5.43, 8.98, 31.11], [1.58, 6.32, 30.33], [-2.61, 9.33, 30.27], [1.45, 4.12, 29.14], [-2.3, 6.75, 29.05], [0.04, 7.42, 28.36]], "largest_force_eV_per_A": 0.064}, "run_times": ["structure search with the learned potential PET-MAD and D3 (224 atoms): 511 s on 16 vCPUs (Intel Xeon).", "r²SCAN+rVV10 potentials and edges of a bulk crystal in our DFT code, 2 runs (16 to 20 atoms): 5 to 6 s each on 16 vCPUs (AMD EPYC).", "HSE06 band edges of a bulk crystal in our DFT code, 2 runs (16 to 20 atoms): 9 to 18 s each on 16 vCPUs (AMD EPYC, Intel Xeon).", "r²SCAN+rVV10 relaxation of a slab in our DFT code, 3 runs (80 to 224 atoms): 93 to 645 s each on 16 vCPUs (AMD EPYC, Intel Xeon).", "r²SCAN+rVV10 single point of a slab in our DFT code, 3 runs (80 to 224 atoms): 59 to 559 s each on 16 vCPUs (AMD EPYC, Intel Xeon)."]}